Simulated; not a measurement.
{"formula": "La2GdSbO7", "space_group": "Imma", "property": "Bader charges", "method": {"name": "r²SCAN, with Bader's analysis of the density", "program": "our DFT code", "known_error": "In our tests on over 100 crystals, our DFT code's and VASP's mean charges of an element differed by 0.01 e in the median, and by about 0.3 e at most, in perchlorates, where our DFT code's match a calculation with all the electrons."}, "notes": ["A Bader charge is not an oxidation state: in a salt it's usually smaller, and in an alloy it also counts how the atoms share the space.", "Our own script averages the atoms' charges, and gives any maximum of the density on a bond between two like atoms of a non-metal or metalloid to those atoms.", "The values leave out spin–orbit coupling.", "The remaining notes are on the crystal's structure and ground state.", "The gap in r²SCAN is typically 20 to 30% too narrow, by our tests.", "r²SCAN can choose the wrong magnetic order, or give one to a crystal that really has none."], "structure": {"cell": {"a": 7.663, "b": 7.784, "c": 10.943}, "sites": [["La", "4a", 0, 0, 0], ["La", "4c", 0.25, 0.25, 0.25], ["Gd", "4d", 0.25, 0.25, 0.75], ["Sb", "4b", 0, 0, 0.5], ["O", "4e", 0, 0.25, 0.13], ["O", "4e", 0, 0.25, 0.4477], ["O", "4e", 0, 0.25, 0.861], ["O", "16j", 0.1897, 0.0216, 0.6228]], "relaxed_in": "r²SCAN", "starting_structure": "a guess, made by putting other elements into another crystal's structure, and relaxing or resizing it with learned potentials"}, "values": {"mean_charges_e": {"La": 2.17, "Gd": 2.16, "Sb": 3.05, "O": -1.37}, "mean_basin_volumes_Å3": {"La": 18.6, "Gd": 14.7, "Sb": 9.2, "O": 14.6}}, "ground_state": {"method": "r²SCAN", "program": "our DFT code", "energy_above_hull_meV_per_atom": 4, "magnetic_order": "antiferromagnetic"}, "run_times": {"this_property": ["Our DFT code, r²SCAN single point with Bader charges (22 atoms, 5×5×5 k-mesh, spin-polarised): 2.1 min on 16 vCPUs (Intel Xeon)."]}}